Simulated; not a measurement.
{"formula": "BaCaAs2O7", "space_group": "P-1", "property": "dielectric response", "method": {"name": "r²SCAN perturbation theory, at 0 K", "program": "dft", "known_error": "In our tests against measurements, in r²SCAN, electronic permittivities of main-group and closed-shell compounds were typically 4% too high (65 crystals), and static ones under 20 were 4% off (85, mostly measured at room temperature)."}, "notes": ["The indices and the reflectance, at normal incidence, hold well below the gap and above the vibrations, and the polarisability is by Clausius and Mossotti's relation. A single permittivity is a mean over directions, and the single index and the reflectance follow from the mean electronic permittivity. The principal indices are listed lowest first, and the birefringence is their spread.", "Tensors have x along a and y in the plane of a and b, and a Born tensor is that of the atom at its site's listed position, with a row for each direction of the field. An element's sites are numbered in the structure's order.", "The listed frequencies are harmonic, at Γ and transverse, with each degenerate set given once. Stability away from Γ wasn't calculated.", "The remaining notes are on the crystal's structure and ground state.", "The gap in r²SCAN is typically 20 to 30% too narrow, by our tests."], "structure": {"cell": {"a": 5.942, "b": 7.29, "c": 7.833, "alpha": 101.17, "beta": 90.28, "gamma": 95.83}, "sites": [["Ba", "2i", 0.22, 0.2685, 0.4336], ["Ca", "2i", 0.195, 0.1611, 0.8966], ["As", "2i", 0.2844, 0.6661, 0.8946], ["As", "2i", 0.3, 0.7704, 0.3112], ["O", "2i", 0.0824, 0.9013, 0.321], ["O", "2i", 0.0892, 0.8181, 0.8868], ["O", "2i", 0.2212, 0.4514, 0.7776], ["O", "2i", 0.2705, 0.6132, 0.1075], ["O", "2i", 0.2817, 0.6375, 0.462], ["O", "2i", 0.4499, 0.1015, 0.681], ["O", "2i", 0.4549, 0.233, 0.1254]], "relaxed_in": "r²SCAN", "starting_structure": "a guess, made by putting other elements into another crystal's structure, and relaxing or resizing it with learned potentials"}, "values": {"static_permittivity": 9.83, "electronic_permittivity": 2.99, "ionic_permittivity": 6.84, "refractive_index": 1.73, "principal_refractive_indices": [1.715, 1.728, 1.747], "birefringence": 0.032, "reflectance_below_the_gap": 0.071, "electronic_polarisability_Å3_per_formula_unit": 15.8, "static_permittivity_tensor": [[12.3, -0.52, 0.08], [-0.52, 8.84, -0.25], [0.08, -0.25, 8.3]], "electronic_permittivity_tensor": [[2.98, 0, 0], [0, 2.94, 0.01], [0, 0.01, 3.05]], "born_charges_e": [{"site": "Ba", "mean": 2.78, "tensor": [[2.51, 0, -0.07], [0.06, 2.91, 0.2], [-0.03, -0.03, 2.92]]}, {"site": "Ca", "mean": 2.47, "tensor": [[2.76, 0.02, 0.04], [0.1, 2.43, -0.15], [0, 0.01, 2.22]]}, {"site": "As1", "mean": 3.38, "tensor": [[3.35, -0.09, -0.02], [-0.12, 3.17, 0.18], [-0.06, -0.26, 3.62]]}, {"site": "As2", "mean": 3.37, "tensor": [[3.47, -0.02, 0.04], [-0.16, 2.97, -0.21], [0.05, 0.36, 3.67]]}, {"site": "O1", "mean": -1.81, "tensor": [[-2.12, 0.28, -0.14], [0.28, -1.87, -0.08], [-0.02, -0.19, -1.43]]}, {"site": "O2", "mean": -1.74, "tensor": [[-2.01, 0.5, 0.07], [0.43, -1.84, -0.01], [-0.05, 0.11, -1.39]]}, {"site": "O3", "mean": -1.64, "tensor": [[-1.18, -0.05, -0.04], [-0.06, -1.96, -0.41], [-0.05, -0.5, -1.78]]}, {"site": "O4", "mean": -1.8, "tensor": [[-1.1, 0.02, 0.01], [0.02, -1.14, -0.06], [0, -0.09, -3.15]]}, {"site": "O5", "mean": -1.67, "tensor": [[-1.46, 0, -0.02], [-0.02, -1.96, 0.43], [-0.02, 0.55, -1.61]]}, {"site": "O6", "mean": -1.66, "tensor": [[-2.07, -0.24, 0.13], [-0.19, -1.42, 0.08], [0, -0.05, -1.49]]}, {"site": "O7", "mean": -1.67, "tensor": [[-2.14, -0.41, 0], [-0.33, -1.29, 0.03], [0.18, 0.1, -1.56]]}], "infrared_active_frequencies_cm-1": [58, 78, 115, 117, 126, 146, 158, 160, 173, 198, 229, 269, 272, 297, 304, 341, 356, 364, 377, 388, 423, 448, 529, 747, 798, 840, 855, 864, 873, 892], "permittivity_that_each_adds": [1.19, 0.64, 0.38, 0.77, 0.53, 0.31, 0.48, 0.14, 0.12, 0.26, 0.0, 0.13, 0.4, 0.02, 0.03, 0.04, 0.08, 0.26, 0.05, 0.2, 0.28, 0.02, 0.06, 0.14, 0.11, 0.07, 0.0, 0.03, 0.04, 0.07], "other_optical_frequencies_cm-1": [40, 67, 79, 86, 103, 116, 127, 138, 141, 151, 159, 180, 204, 232, 262, 270, 297, 315, 336, 362, 374, 377, 410, 413, 469, 543, 742, 810, 848, 854, 864, 878, 888], "highest_polar_longitudinal_frequency_cm-1": 941}, "ground_state": {"method": "r²SCAN", "program": "dft", "energy_above_hull_meV_per_atom": 0, "magnetic_order": "none"}, "notes_on_the_results": {"notes": ["Of the 6.84 that the ions add to the mean permittivity, 1.19 comes from the vibration at 58 cm⁻¹ (kinetic energy 54% Ba, 16% O, 16% Ca and 14% As), 0.77 from that at 117 cm⁻¹ (37% O, 31% Ba, 22% As and 11% Ca) and 0.64 from that at 78 cm⁻¹ (42% Ba, 26% O, 17% As and 15% Ca). The polar vibrations' mean frequency, weighted by what each adds and taken over inverse squares, is 103 cm⁻¹.", "The lowest optical vibration's kinetic energy is 59% Ba, 20% As and 15% O, and the highest one's 80% O and 20% As.", "The structure's symmetry forbids piezoelectricity."]}, "run_times": {"this_property": ["r²SCAN DFPT Γ-point phonons, permittivity and Born charges with their ground state (22 atoms, 36 k-points, further k-points of its own for the field's response): 88 s on 16 vCPUs (Intel Xeon)."]}}